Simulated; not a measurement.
{"formula": "YCm3(PO4)4", "space_group": "Cm", "property": "effective masses", "method": {"name": "r²SCAN without spin–orbit coupling or phonons, as the bare bands' conductivity masses, averaged over each edge's carriers at 300 K", "program": "The DFT code and BoltzTraP2 26.3.1"}, "notes": ["A carrier's mass is the harmonic mean over directions.", "The distance to the next band is the least at one k-point, among the states within 0.1 eV of the edge.", "A density-of-states mass is that of one band with both spins which would hold as many carriers.", "The moments are held in their order, which a real crystal may have lost at 300 K. Another order, even of nearly the same energy, can halve or double a heavy mass.", "Values are capped at 50 mₑ. A heavier mass is only rough, and the interpolation's noise can make it far too light.", "The calculated cell is nearly 2 copies of a smaller one. That folds the bands, so the next band can be the same one, brought from another wavevector.", "In reality an actinide's 5f bands are much changed by spin–orbit coupling and by correlation, which are left out, so the figures for any edge that is made of them are only a rough guide.", "The remaining notes are on the crystal's structure and ground state.", "Nearly all the compounds of Cm from which the hull is built are copies of like elements' compounds, so a missing competing phase is likelier than usual.", "The gap in r²SCAN is typically 20 to 30% too narrow, by our tests.", "With spin–orbit coupling a gap in r²SCAN is usually too narrow, so it needn't be nearer the real one than the gap without.", "r²SCAN can choose the wrong magnetic order, or give one to a crystal that really has none."], "caution": "Some of these results are doubtful; see the notes after them.", "values": {"electron_mass_mₑ": "over 50", "electron_masses_by_direction_mₑ": {"along b": "over 50", "along a": "over 50", "normal to the ab plane": "over 50"}, "electron_density_of_states_mass_mₑ": 34, "effective_density_of_conduction_states_at_300_K_per_cm3": 4.9e+21, "distance_to_the_next_conduction_band_of_its_spin_eV": 0.0, "distance_to_the_conduction_bottom_of_the_other_spin_eV": 0.09, "hole_mass_mₑ": 14, "hole_masses_by_direction_mₑ": {"along [101]": 6.1, "along [10−1]": 35, "along b": 38}, "hole_density_of_states_mass_mₑ": 9.5, "effective_density_of_valence_states_at_300_K_per_cm3": 7.4e+20, "distance_to_the_next_valence_band_of_its_spin_eV": 0.0, "distance_to_the_valence_top_of_the_other_spin_eV": 0.22}, "structure": {"cell": {"a": 9.352, "b": 7.038, "c": 9.352, "beta": 97.6}, "sites": [["Y", "2a", 0, 0, 0.0004], ["Cm", "2a", 0.1256, 0, 0.6262], ["Cm", "2a", 0.5001, 0, 0.4998], ["Cm", "2a", 0.6244, 0, 0.1237], ["P", "2a", 0.2465, 0, 0.2473], ["P", "2a", 0.3735, 0, 0.8778], ["P", "2a", 0.7535, 0, 0.7527], ["P", "2a", 0.8764, 0, 0.3721], ["O", "2a", 0.2098, 0, 0.8878], ["O", "2a", 0.2384, 0, 0.411], ["O", "2a", 0.3835, 0, 0.7142], ["O", "2a", 0.4099, 0, 0.2387], ["O", "2a", 0.713, 0, 0.3821], ["O", "2a", 0.7464, 0, 0.9165], ["O", "2a", 0.8864, 0, 0.2087], ["O", "2a", 0.9176, 0, 0.7463], ["O", "4b", 0.1677, 0.1706, 0.1689], ["O", "4b", 0.1763, 0.3281, 0.675], ["O", "4b", 0.4508, 0.1743, 0.9532], ["O", "4b", 0.4525, 0.3274, 0.4503]], "relaxed_in": "r²SCAN", "starting_structure": "a guess, made by putting other elements into another crystal's structure, with its cell estimated from like compounds, by learned potentials and a fit to DFT's volumes"}, "ground_state": {"method": "r²SCAN", "program": "dft", "energy_above_hull_meV_per_atom": 11, "magnetic_order": "ferrimagnetic", "kind_of_order_is_decided_in_this_method": false}, "notes_on_the_results": {"notes": ["Electrons: 94 mₑ along b, 200 along a and 1100 normal to the ab plane, with a harmonic mean of 180. Their density-of-states mass, that of one band with both spins which would hold as many carriers as all their valleys do, is 33.7 mₑ. Two bands of one spin meet at the edge, to within 5 meV. The other spin's edge lies about 0.09 eV higher.", "The remaining notes are on the crystal's structure and ground state.", "The magnetic order is undecided, since the lowest states are too close to rank with confidence."], "on_the_method": {"known_error": "We have no test on magnets or on bands as narrow as its electrons' and holes', whose masses depend strongly on the functional, and whose real carriers often hop as small polarons."}}, "run_times": {"this_property": ["r²SCAN single point with band energies, 6 runs (24 atoms, 128 k-points, spin-polarised): from 2.1 min (bands at 51 k-points) to 8.6 min (bands at 320 k-points) on 16 vCPUs (Intel Xeon), summing to 26 min.", "BoltzTraP2, band interpolation and Boltzmann transport (24 atoms, 40 bands, 363 irreducible k-points): 12 s on 4 vCPUs (AMD EPYC).", "Together these used 6.9 vCPU-hours."]}}